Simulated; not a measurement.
{"material": "Pbcn MgNb₂O₆(100) on C2/c Ta₂O₅(100)", "family": "junctions of semiconductors and insulators", "design": {"substrate": "Ta2O5", "film": "MgNb2O6", "fit": 1}, "method": "One abrupt interface between two stoichiometric slabs in vacuum, at 0 K, with the film strained to the substrate. Indices are on the axes of each space group's standard setting. Each crystal was relaxed beforehand in r²SCAN+rVV10 in VASP. The learned potential PET-MAD ranked its faces and endings, and with D3 chose the arrangement, and but for magnetic metals and some other magnets set the film's thinning and inner displacements and each slab's far face, which DFT holds as they are. r²SCAN+rVV10 in our DFT code (PAW, 480 eV, dipole correction) relaxed up to 6 Å on each side of the interface, and the same atoms of each slab alone, for up to three pairs of endings. The values are those of the pair with the highest work of separation less the cost of its two cuts, which is the potential's less what the bare slabs gain in DFT. Band edges are those of the unstrained bulk crystals in HSE06, plus any spin–orbit shift from r²SCAN in VASP, lined up by the atoms' potentials in each slab's middle, and followed to the interface along any field there.", "check_against_measurements": {"summary": "The valence offsets were compared with published measurements on 103 pairs, whatever face was measured, and the conduction offsets on 40, many of them derived from measured gaps. They were 0.91 and 0.93 eV off (root mean square). Half of the valence offsets were within 0.38 eV, but 19 missed by over 1 eV, and the worst by 3.9 eV. Sorted afterwards, those with a face that is said to be made neutral by a partly filled plane, or with a warning of a field, did no better than predicting no change, and those with a gap of over 6 eV were about 1.2 eV off. The work and the dipole are unchecked. About a fifth of the library was added after this comparison: most of its magnets, ordered alloys and semimetals, every crystal of over 24 atoms, and those with Pr, Nd or a noble gas.", "properties": {"valence offset": {"bar": "missed, with a mean error in a change of 0.92 eV, against a bar of 0.35 and 1.76 for predicting no change", "least_change_taken_as_resolved": "0.95 eV"}, "conduction offset": {"bar": "missed, with a mean error in a change of 0.70 eV, against a bar of 0.35 and 1.42 for predicting no change", "least_change_taken_as_resolved": "0.95 eV"}}}, "known_limit": "Our DFT code often warns that a k-mesh, which is shifted off Γ, lacks the crystal's symmetry. For 107 bulk crystals with that warning, the HSE06 gaps were within 0.1 eV of VASP's. Its effect on the slabs is untested.", "warnings": ["This is the B form of Ta₂O₅, which is made under pressure, and not the form of usual films.", "Only those faces of MgNb₂O₆ that have small cells were tried, so it may have one of lower energy.", "Nothing tests how far the two crystals would react in time, or whether this interface could be grown. Other faces, endings or oxygen contents can give very different values."], "caution": "Some of these results are doubtful; see the notes after them.", "substrate": {"formula": "Ta2O5", "space_group": "C2/c", "lattice_lengths_A": [12.798, 4.838, 5.511], "face": "(100)", "cells_in_the_ending": 1, "outer_planes_before_relaxing": "O₂, Ta₂ at 0.8 Å, O₂ at 1.2 Å, O₂ at 2.5 Å", "on_the_relaxed_bare_face": "each element's outermost atom lies at a depth of 0.0 Å for O and 0.8 Å for Ta", "hse06_gap_eV": 4.69, "r2scan_rvv10_gap_without_spin_orbit_coupling_eV": 3.68, "spin_orbit_coupling_included": true, "bare_ionisation_energy_eV": 8.86, "bare_electron_affinity_eV": 4.18}, "film": {"formula": "MgNb2O6", "space_group": "Pbcn", "lattice_lengths_A": [14.157, 5.684, 5.014], "face": "(100)", "cells_in_the_ending": 1, "outer_planes_before_relaxing": "Mg, O₄ at 1.2 Å, Nb₂ at 2.3 Å (the cut goes through a plane of Mg₂, and leaves it partly filled, with Mg)", "on_the_relaxed_bare_face": "each element's outermost atom lies at a depth of 0.0 Å for Mg, 0.4 Å for O and 1.6 Å for Nb", "note": "The lattice lengths are the unstrained crystal's, and the bare levels the strained film's.", "hse06_gap_eV": 5.18, "r2scan_rvv10_gap_without_spin_orbit_coupling_eV": 4.09, "spin_orbit_coupling_included": true, "bare_ionisation_energy_eV": 6.1, "bare_electron_affinity_eV": 0.92}, "fit": "1 cell of MgNb₂O₆(100) on 1 of Ta₂O₅(100), with [001] along [010], in 26.7 Å² and 96 atoms; the film is strained by −3.0% and −3.5% in the plane and +3.4% along its normal", "values": {"valence_offset_eV": 0.56, "conduction_offset_eV": 1.05, "work_of_separation_J_per_m2": 1.64, "shortest_distance_across_A": 2.04, "interface_dipole_eV": -2.21, "alignment": "staggered (type II), with the lower conduction edge in Ta₂O₅ and the higher valence edge in MgNb₂O₆"}, "standard_errors": {}, "definitions": {"valence_offset_eV": "The film's valence edge less the substrate's.", "conduction_offset_eV": "The film's conduction edge less the substrate's.", "work_of_separation_J_per_m2": "The energy to part the interface into two relaxed slabs, with the film still strained.", "shortest_distance_across_A": "The shortest distance between an atom of the substrate and one of the film.", "interface_dipole_eV": "How far joining raises the film's levels against the substrate's, from where a common vacuum level puts them."}, "search": ["the learned potential PET-MAD, with D3's dispersion, relaxed 32 placings, and has a work of separation of 1.67 J/m² for this one", "Ta₂O₅ ends, before relaxing and in one cell of its face, in O₂, Ta₂ at 0.8 Å, O₂ at 1.2 Å, O₂ at 2.5 Å", "MgNb₂O₆ ends, before relaxing and in one cell of its face, in Mg, O₄ at 1.2 Å, Nb₂ at 2.3 Å (the cut goes through a plane of Mg₂, and leaves it partly filled, with Mg)"], "other_endings": [], "bonding": "shortest distance across 2.04 Å (Mg–O, the film's atom first); contacts within 1.17 times their covalent radii and 0.7 Å of both atoms' shortest: Mg–O 11.3 per nm² at 2.04–2.22 Å, O–Ta 3.8 per nm² at 2.08 Å", "structure": {"cell_A": [[4.838, 0.0, 0.0], [0.0, 5.511, 0.0], [0.0, 0.0, 53.76]], "symbols": "O O Ta Ta O O O O O O Ta Ta O O O O Ta Ta O O O O O O Ta Ta O O O O Ta Ta O O O O O O Ta Ta O O Mg O O O O Nb Nb O O O O Nb Nb O O O O Mg Mg O O O O Nb Nb O O O O Nb Nb O O O O Mg Mg O O O O Nb Nb O O O O Nb Nb O O O O Mg", "substrate_atoms": 42, "positions_from_the_learned_potential_A": [[0.14, 5.14, 6.94], [4.69, 2.39, 6.94], [1.07, 3.65, 7.75], [3.75, 0.89, 7.75], [2.27, 2.12, 7.75], [2.56, 4.88, 7.75], [4.34, 0.99, 9.54], [0.49, 3.74, 9.55], [2.7, 2.86, 10.88], [2.14, 0.11, 10.88], [3.64, 1.34, 11.28], [1.2, 4.09, 11.28], [4.49, 5.05, 12.09], [0.35, 2.29, 12.09], [2.77, 1.22, 13.2], [2.07, 3.98, 13.2], [3.61, 4.94, 14.01], [1.23, 2.19, 14.01], [4.56, 3.41, 14.4], [0.27, 0.66, 14.4], [1.96, 2.55, 15.74], [2.88, 5.3, 15.74], [0.27, 4.44, 17.09], [4.56, 1.68, 17.09], [1.23, 2.91, 17.47], [3.61, 0.15, 17.47], [2.07, 1.12, 18.29], [2.77, 3.88, 18.29], [0.34, 2.81, 19.41], [4.47, 0.03, 19.41], [1.21, 0.98, 20.12], [3.65, 3.76, 20.3], [2.1, 4.96, 20.6], [2.7, 2.22, 20.62], [4.16, 4.1, 22.09], [0.44, 1.4, 21.83], [2.65, 0.54, 23.84], [2.02, 3.24, 23.63], [3.61, 4.21, 23.98], [1.09, 1.54, 23.55], [4.52, 2.57, 24.5], [0.2, 0.01, 24.29], [1.61, 1.49, 46.82], [0.74, 3.16, 46.47], [3.14, 2.33, 46.1], [2.65, 5.24, 46.23], [0.29, 0.36, 46.11], [1.35, 4.3, 45.24], [3.76, 1.06, 45.01], [4.61, 4.76, 43.96], [2.19, 0.6, 43.85], [2.21, 3.38, 43.71], [4.67, 2.09, 43.67], [3.78, 3.83, 42.47], [1.38, 1.68, 42.44], [0.52, 3.31, 41.52], [2.94, 2.19, 41.52], [2.97, 4.92, 41.28], [0.55, 0.58, 41.28], [1.36, 4.54, 40.12], [3.78, 0.96, 40.12], [2.16, 0.59, 38.96], [4.58, 4.91, 38.96], [4.61, 2.19, 38.72], [2.19, 3.31, 38.72], [1.35, 1.67, 37.78], [3.76, 3.83, 37.78], [2.91, 2.11, 36.55], [0.49, 3.39, 36.55], [0.49, 0.63, 36.37], [2.91, 4.87, 36.37], [3.76, 1.07, 35.14], [1.34, 4.43, 35.14], [2.19, 0.56, 34.2], [4.61, 4.94, 34.2], [4.58, 2.16, 33.96], [2.16, 3.34, 33.95], [3.77, 3.71, 32.8], [1.36, 1.79, 32.8], [0.55, 3.34, 31.64], [2.97, 2.16, 31.64], [2.94, 4.94, 31.39], [0.52, 0.56, 31.4], [1.37, 4.42, 30.44], [3.8, 1.07, 30.47], [4.63, 4.89, 29.18], [2.25, 0.63, 29.24], [2.27, 3.48, 29.01], [4.63, 2.2, 29.11], [3.85, 3.88, 27.68], [1.36, 1.72, 27.93], [0.57, 3.32, 26.97], [2.97, 2.17, 26.95], [3.23, 4.64, 26.03], [0.55, 0.6, 26.83], [3.84, 1.03, 25.66]], "relaxed_positions_A": [[0.14, 5.14, 6.94], [4.69, 2.39, 6.94], [1.07, 3.65, 7.75], [3.75, 0.89, 7.75], [2.27, 2.12, 7.75], [2.56, 4.88, 7.75], [4.34, 0.99, 9.54], [0.49, 3.74, 9.55], [2.7, 2.86, 10.88], [2.14, 0.11, 10.88], [3.64, 1.34, 11.28], [1.2, 4.09, 11.28], [4.49, 5.05, 12.09], [0.35, 2.29, 12.09], [2.77, 1.22, 13.2], [2.07, 3.98, 13.2], [3.61, 4.94, 14.01], [1.23, 2.19, 14.01], [4.56, 3.41, 14.4], [0.27, 0.66, 14.4], [1.96, 2.55, 15.74], [2.88, 5.3, 15.74], [0.27, 4.44, 17.09], [4.56, 1.68, 17.09], [1.23, 2.91, 17.47], [3.61, 0.15, 17.47], [2.07, 1.12, 18.29], [2.77, 3.88, 18.29], [0.34, 2.82, 19.41], [4.47, 0.04, 19.41], [1.21, 1.0, 20.13], [3.66, 3.77, 20.32], [2.11, 4.98, 20.6], [2.69, 2.23, 20.62], [4.16, 4.1, 22.09], [0.42, 1.4, 21.83], [2.64, 0.55, 23.86], [2.02, 3.24, 23.61], [3.6, 4.22, 24.01], [1.09, 1.55, 23.54], [4.51, 2.57, 24.5], [0.19, 0.0, 24.27], [1.62, 1.48, 46.83], [0.75, 3.16, 46.47], [3.15, 2.33, 46.11], [2.66, 5.24, 46.23], [0.3, 0.36, 46.12], [1.36, 4.29, 45.25], [3.77, 1.05, 45.01], [4.62, 4.75, 43.96], [2.2, 0.6, 43.86], [2.22, 3.37, 43.72], [4.68, 2.09, 43.68], [3.79, 3.82, 42.48], [1.39, 1.67, 42.45], [0.53, 3.3, 41.53], [2.95, 2.18, 41.53], [2.98, 4.91, 41.29], [0.56, 0.58, 41.29], [1.37, 4.54, 40.13], [3.79, 0.95, 40.13], [2.17, 0.58, 38.97], [4.59, 4.9, 38.97], [4.62, 2.18, 38.72], [2.2, 3.31, 38.72], [1.35, 1.66, 37.79], [3.77, 3.82, 37.78], [2.92, 2.11, 36.56], [0.5, 3.38, 36.55], [0.5, 0.63, 36.38], [2.92, 4.86, 36.38], [3.77, 1.07, 35.15], [1.35, 4.42, 35.14], [2.2, 0.55, 34.21], [4.62, 4.93, 34.21], [4.59, 2.15, 33.96], [2.17, 3.34, 33.96], [3.78, 3.7, 32.8], [1.37, 1.78, 32.81], [0.56, 3.33, 31.65], [2.98, 2.15, 31.65], [2.95, 4.94, 31.4], [0.53, 0.55, 31.4], [1.38, 4.41, 30.45], [3.81, 1.07, 30.48], [4.66, 4.89, 29.19], [2.28, 0.61, 29.24], [2.28, 3.46, 29.03], [4.65, 2.2, 29.12], [3.86, 3.88, 27.7], [1.37, 1.72, 27.93], [0.58, 3.33, 26.98], [2.98, 2.16, 26.97], [3.24, 4.63, 26.02], [0.55, 0.6, 26.82], [3.85, 1.03, 25.66]], "largest_force_eV_per_A": 0.043}, "notes_on_the_results": {"warnings": ["MgNb₂O₆'s bare levels, and so the dipole, are those of its partly filled plane, and may be far from a real surface's. So may the line-up, where the crystals hardly bond."]}, "run_times": ["structure search with the learned potential PET-MAD and D3 (96 atoms): 218 s on 16 vCPUs (AMD EPYC).", "r²SCAN+rVV10 potentials and edges of a bulk crystal in our DFT code, 2 runs (14 to 36 atoms): 7 to 9 s each on 16 vCPUs (AMD EPYC, Intel Xeon).", "HSE06 band edges of a bulk crystal in our DFT code (14 atoms): 10 s on 16 vCPUs (AMD EPYC).", "HSE06 band edges of a bulk crystal in our DFT code (36 atoms): 15 s on 60 vCPUs (AMD EPYC).", "r²SCAN+rVV10 relaxation of a slab in our DFT code, 3 runs (42 to 96 atoms): 55 to 219 s each on 16 vCPUs (AMD EPYC, Intel Xeon).", "r²SCAN+rVV10 single point of a slab in our DFT code, 3 runs (42 to 96 atoms): 25 to 82 s each on 16 vCPUs (AMD EPYC)."]}